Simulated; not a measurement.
{"formula": "Sr2SiTe2S2", "space_group": "P2_1/m", "property": "band gap", "method": {"name": "HSE06, without phonons or spin–orbit coupling, but for the values that name the coupling", "program": "dft", "known_error": "In our tests on 150 semiconductors to which it gave 1 to 4 eV, HSE06 missed the measured gap by 0.3 eV on average, and was up to about 1 eV too narrow in ionic ones."}, "notes": ["HSE06's band edges were sought on its k-mesh, at points where the ground state's bands lie at or near their edges, and where its own levels pointed to a narrower gap. So a place that symmetry doesn't fix is usually taken from those bands, and is only rough.", "The change that spin–orbit coupling makes to the gap is from HSE06 made self-consistent with it.", "In our tests on 16 gaps under 4 eV, HSE06 with the coupling was 0.2 eV narrower than measured on average, and it can be 1 eV narrower in an ionic crystal.", "Coordinates of k are in the reciprocal axes of the conventional cell."], "values": {"band_gap_eV": 1.72, "gap_type": "indirect", "valence_top_at": "Γ", "conduction_bottom_at": "zone-boundary point k = (0.5, 0, 0)", "least_direct_gap_eV": 2.12, "least_direct_gap_at": "near k = (0.25, 0, 0)", "band_gap_with_spin_orbit_eV": 1.62, "least_direct_gap_with_spin_orbit_eV": 2.04}, "structure": {"cell": {"a": 7.127, "b": 6.79, "c": 8.57, "beta": 107.42}, "sites": [["Sr", "2e", 0.2045, 0.25, 0.05], ["Sr", "2e", 0.217, 0.25, 0.5551], ["Si", "2e", 0.7834, 0.25, 0.6945], ["Te", "2e", 0.6057, 0.25, 0.9052], ["Te", "2e", 0.6044, 0.25, 0.3969], ["S", "4f", 0.0197, 0.5058, 0.2555]], "relaxed_in": "r²SCAN+rVV10", "starting_structure": "a guess, made by putting other elements into another crystal's structure, and relaxing or resizing it with learned potentials"}, "ground_state": {"method": "r²SCAN+rVV10", "program": "dft", "energy_above_hull_meV_per_atom": 0, "band_gap_eV": 1.32, "band_gap_with_spin_orbit_eV": 1.24, "magnetic_order": "none"}, "run_times": {"this_property": ["HSE06 single point with band energies (14 atoms, 40 k-points, bands at 4 k-points): 26 s on 32 vCPUs (AMD EPYC).", "HSE06 single point with band energies (14 atoms, 12 k-points, bands at 2 k-points): 16 s on 16 vCPUs (AMD EPYC).", "HSE06+SOC single point with band energies (14 atoms, 12 k-points, bands at 2 k-points): 61 s on 32 vCPUs (AMD EPYC).", "Together these used 51 vCPU-minutes."]}}